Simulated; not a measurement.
{"subject": "Segregation of Ge to the Σ5 (210)[001] symmetric tilt boundary of Cu (fcc)", "series": ["Guests at the Σ5 (210)[001] symmetric tilt boundary of Cu (fcc), in which the guest changes", "Ge at the grain boundaries of Cu (fcc), in which the boundary changes", "Ge at the Σ5 (210)[001] symmetric tilt boundary of fcc metals, in which the host changes"], "method": "Plane-wave PAW r²SCAN, at a cutoff of 450 eV, with no spin–orbit coupling, zero-point energy or entropy. The periodic cell has 180 sites and one guest for every 0.86 nm² of the boundary, 8.8 Å from its images. Its size is fixed, and its second boundary, whose atoms are held, is 12.3 Å away. The learned potential PET-MAD proposed forms at the boundary from 20 starts. r²SCAN relaxed 6 of those forms, mostly the likeliest to be lowest. The perfect crystal, in a cell of 108 sites, was searched likewise. The starts had the guest both on sites and in holes, and an atom that it replaces goes to the perfect crystal. A guest beside a vacancy wasn't tried, and a large one may lie lower there. Relaxations ran to 0.015 eV/Å, looser than the program's default, on 4 k-points with a Gaussian smearing of 0.25 eV. Each energy is a single point on 27 k-points, at a smearing of 0.15 eV, with a search for lower electronic states, extrapolated to no smearing. In those the program solves a few k-points and interpolates to the rest, which isn't its default, and the search's trials take a coarser mesh. The other cells' meshes are about as dense. The other methods are such single points on r²SCAN's lowest structures, scaled to their own volume of Cu: PBEsol (360 eV, lengths × 0.9964) and RPBE (360 eV, lengths × 1.0269). Neighbours are an element's atoms up to 1.25 times as far as its nearest. A segregation energy is a form's energy less that of the guest's lowest form in the perfect crystal, so a negative one means that the boundary binds it. Whether the guest would dissolve or precipitate isn't tested.", "known_errors": "In our tests on 14 cases in metals, twice the area moved the lowest segregation energy by 0.04 eV on average (6% of the mean size, and at most 0.20 eV), and the change in the work of separation by 0.05 eV on average (5% of the mean size, and at most 0.39 eV). Harder searches on other potentials found a form over 0.05 eV lower, in the bulk or at the boundary, in none of 40 random cases, and on the faces in 1 of 40.", "lab_check": "This sort missed its lab check, of segregation energies in metals. Differences between guests' enthalpies in one metal were off by 0.43 eV, or 139% of their measured size. The median of three of our higher-energy boundaries stood for a polycrystal. Ours is the lowest site's energy at 0 K, while a measurement is made hot, and averages over many sites.", "clean_boundary": {"method": "r²SCAN", "crystal": "fcc", "sigma": 5, "disorientation_deg": 36.87, "energy_J_m2": 0.999, "excess_volume_A": 0.35, "work_of_separation_J_m2": 2.86, "roomiest_hole_radius_A": 2.02, "roomiest_hole_radius_in_the_bulk_A": 1.79, "repeat_in_coincidence_cells": 1, "found_by": "A search of 1,082 trials on interatomic potentials, ranked by the learned PET-MAD, varied the grains' slide, the boundary's number of atoms and its repeat, at the crystal's composition. r²SCAN relaxed the lowest candidates, and this is the lowest of those that ended soundly, or the simplest that ties with it."}, "in_the_perfect_crystal": [{"form": "in place of Cu", "r²SCAN": {"site_without_the_guest": {"neighbours": "12 Cu at a mean 2.53 Å", "Voronoi_volume_A3": 11.4}, "guest_to_neighbours_A": {"Cu": [2.55, 2.55, 2.55, 2.55, 2.55, 2.55, 2.55, 2.55, 2.55, 2.55, 2.55, 2.55]}, "guest_Voronoi_volume_A3": 11.8, "largest_move_of_the_host_A": 0.03, "guest_Bader_charge_e": -0.03}}], "at_the_boundary": [{"form": "in place of Cu, 1.1 Å from the plane", "such_places_per_nm2": 13.99, "r²SCAN": {"site_without_the_guest": {"neighbours": "10 Cu at a mean 2.49 Å", "Voronoi_volume_A3": 11.8}, "guest_to_neighbours_A": {"Cu": [2.27, 2.43, 2.46, 2.46, 2.48, 2.48, 2.49, 2.66, 2.66, 2.74]}, "guest_Voronoi_volume_A3": 12.2, "largest_move_of_the_host_A": 0.08, "guest_Bader_charge_e": -0.05, "segregation_energy_eV": -0.42}}, {"form": "in place of Cu, on the plane (the roomiest site)", "such_places_per_nm2": 7.0, "r²SCAN": {"site_without_the_guest": {"neighbours": "12 Cu at a mean 2.63 Å", "Voronoi_volume_A3": 13.3}, "guest_to_neighbours_A": {"Cu": [2.63, 2.63, 2.63, 2.63, 2.63, 2.63, 2.64, 2.64, 2.69, 2.7, 2.71, 2.71]}, "guest_Voronoi_volume_A3": 13.7, "largest_move_of_the_host_A": 0.06, "guest_Bader_charge_e": -0.05, "segregation_energy_eV": -0.24}}, {"form": "in place of Cu, 1.7 Å from the plane", "such_places_per_nm2": 13.99, "r²SCAN": {"site_without_the_guest": {"neighbours": "11 Cu at a mean 2.55 Å", "Voronoi_volume_A3": 12.5}, "guest_to_neighbours_A": {"Cu": [2.45, 2.45, 2.47, 2.58, 2.58, 2.59, 2.59, 2.65, 2.68, 2.69, 2.69]}, "guest_Voronoi_volume_A3": 12.9, "largest_move_of_the_host_A": 0.08, "guest_Bader_charge_e": -0.01, "segregation_energy_eV": -0.14}}, {"form": "in place of Cu, 2.6 Å from the plane", "such_places_per_nm2": 13.99, "r²SCAN": {"site_without_the_guest": {"neighbours": "12 Cu at a mean 2.53 Å", "Voronoi_volume_A3": 11.5}, "guest_to_neighbours_A": {"Cu": [2.46, 2.46, 2.52, 2.55, 2.55, 2.56, 2.56, 2.58, 2.6, 2.6, 2.61, 2.68]}, "guest_Voronoi_volume_A3": 11.9, "largest_move_of_the_host_A": 0.07, "guest_Bader_charge_e": -0.03, "segregation_energy_eV": -0.04}}, {"form": "in place of Cu, 3.4 Å from the plane (the tightest site)", "such_places_per_nm2": 13.99, "r²SCAN": {"site_without_the_guest": {"neighbours": "12 Cu at a mean 2.53 Å", "Voronoi_volume_A3": 11.4}, "guest_to_neighbours_A": {"Cu": [2.41, 2.52, 2.52, 2.52, 2.53, 2.54, 2.54, 2.56, 2.59, 2.6, 2.67, 2.67]}, "guest_Voronoi_volume_A3": 11.8, "largest_move_of_the_host_A": 0.07, "guest_Bader_charge_e": -0.03, "segregation_energy_eV": 0.02}}, {"form": "interstitial, on the plane", "such_places_per_nm2": 7.0, "r²SCAN": {"nearest_site_of_the_clean_cell_A": 1.96, "guest_to_neighbours_A": {"Cu": [2.28, 2.28, 2.36, 2.36, 2.36, 2.36, 2.43, 2.57, 2.58]}, "guest_Voronoi_volume_A3": 10.7, "largest_move_of_the_host_A": 0.36, "guest_Bader_charge_e": -0.05, "segregation_energy_eV": 0.09}}], "lowest_form": {"segregation_energy_eV": {"r²SCAN": -0.42, "PBEsol": -0.41, "RPBE": -0.35}, "agreement": "The methods agree on the sign. In r²SCAN, PBEsol and RPBE the boundary binds the guest. They span 0.07 eV, or 17% of the largest."}, "cohesion": {"method": "The cell is parted at the weakest cut that was found for the clean boundary (others may be as weak) by 13 Å of vacuum, with a dipole correction, and relaxed. The change in the work of separation is the guest's energy on the faces less that in its lowest form at the boundary (Rice and Wang's measure), so a positive one strengthens it and a negative one embrittles it. This is ideal brittle parting, with no plasticity, and it matters only as far as the guest gathers there. r²SCAN relaxed 3 of the potential's forms on the faces.", "lab_check": "This sort passed its lab check, of the sign of a guest's effect on cohesion in metals. Most of those measurements are loose, and the size of the change is unchecked.", "with_the_guest_in_its_lowest_form_on_or_just_under_either_face": {"form": "added, 0.8 Å beyond the outermost plane of a face", "r²SCAN": {"guest_to_neighbours_A": {"Cu": [2.47, 2.47, 2.47, 2.49, 2.49, 2.5]}, "largest_move_of_the_host_A": 0.14, "guest_Bader_charge_e": -0.06, "change_in_work_function_eV": 0.15, "segregation_energy_eV": -1.0}, "change_in_work_of_separation_eV_per_guest": {"r²SCAN": -0.57, "PBEsol": -0.51, "RPBE": -0.41}, "at_this_coverage": {"r²SCAN": {"J_m2": -0.11, "percent_of_the_clean_work": -3.7}}, "agreement": "The methods agree on the sign. In r²SCAN, PBEsol and RPBE it lowers the work of separation of the boundary. They span 0.16 eV, or 28% of the largest."}, "with_the_guest_left_where_that_cut_finds_it": {"form": "in place of Cu, in the outermost plane of a face", "r²SCAN": {"site_without_the_guest": {"neighbours": "6 Cu at a mean 2.46 Å"}, "guest_to_neighbours_A": {"Cu": [2.48, 2.48, 2.48, 2.48, 2.49, 2.53]}, "largest_move_of_the_host_A": 0.05, "guest_Bader_charge_e": -0.02, "change_in_work_function_eV": 0.03, "segregation_energy_eV": -0.93}, "change_in_work_of_separation_eV_per_guest": {"r²SCAN": -0.51, "PBEsol": -0.47, "RPBE": -0.37}, "at_this_coverage": {"r²SCAN": {"J_m2": -0.1, "percent_of_the_clean_work": -3.3}}, "agreement": "The methods agree on the sign. In r²SCAN, PBEsol and RPBE it lowers the work of this parting, which isn't the easiest. They span 0.14 eV, or 27% of the largest."}}, "structure": {"about": "The lowest form at the boundary, relaxed in r²SCAN, in Å, from the guest outwards. The boundary is normal to z.", "cell": [[10.727, 0.0, 0.0], [3.576, 7.995, 0.0], [0.0, 0.0, 24.686]], "atoms": "Ge 0.00 0.00 0.00; Cu 0.00 0.02 2.27; Cu 0.00 0.81 -2.29; Cu 1.80 -0.83 -1.45; Cu -1.80 -0.84 -1.45; Cu -1.81 1.61 -0.56; Cu 1.80 1.61 -0.56; Cu 0.00 -2.42 -0.57; Cu -1.82 -1.57 1.14; Cu 1.82 -1.57 1.14; Cu 0.00 2.49 1.14; Cu 0.00 -1.62 -3.06; Cu -0.01 3.18 -1.46; Cu 3.60 0.02 -0.01; Cu -3.60 0.01 -0.01; Cu 0.00 -2.40 2.83; Cu 1.80 1.61 2.82; Cu -1.80 1.61 2.82; Cu -1.80 -0.83 3.70; Cu 1.79 -0.83 3.70; Cu 3.58 0.02 2.26; Cu -3.58 0.01 2.26; Cu -1.79 -0.02 -3.85; Cu 1.79 -0.01 -3.86; Cu 1.79 2.38 -3.04; Cu -1.79 2.38 -3.05; Cu 1.79 -3.20 -2.29; Cu -1.79 -3.20 -2.29; Cu -3.58 0.80 -2.29; Cu 3.58 0.80 -2.29; Cu 3.58 -2.39 -0.56; Cu -3.59 -2.40 -0.56; Cu -1.80 -3.98 -0.01; Cu 1.80 -3.98 -0.01; Cu -3.58 2.46 1.13; Cu 3.58 2.47 1.12; Cu 0.00 0.81 4.54; Cu 0.00 3.16 3.69; Cu -1.78 -3.98 2.26; Cu 1.79 -3.98 2.26; Cu 0.00 1.59 -4.66; Cu -3.58 -1.62 -3.04; Cu 3.58 -1.61 -3.05; Cu -3.57 3.16 -1.45; Cu 3.58 3.17 -1.44; Cu 3.58 -2.39 2.81; Cu -3.58 -2.40 2.81; Cu 0.00 -0.81 -5.44; Cu 0.00 -1.61 5.29; Cu 0.00 3.98 -3.86; Cu 1.79 -2.41 -4.67; Cu -1.79 -2.41 -4.66; Cu -5.37 -0.84 -1.45; Cu 5.37 1.61 -0.57; Cu -5.37 -1.54 1.13; Cu 1.79 -3.19 4.54; Cu -1.79 -3.19 4.53; Cu -3.58 0.81 4.54; Cu 3.58 0.81 4.54; Cu -3.58 3.17 3.70; Cu 3.58 3.17 3.70; Cu 1.79 2.39 5.29; Cu -1.79 2.39 5.29; Cu -3.58 1.59 -4.67; Cu 3.58 1.59 -4.67; Cu 5.36 1.61 2.80; Cu -1.79 -0.01 6.10; Cu 1.79 -0.01 6.10; Cu -1.79 0.79 -6.26; Cu 1.79 3.19 -5.44; Cu 1.79 0.80 -6.26; Cu -1.79 3.19 -5.44; Cu -3.58 -0.81 -5.44; Cu 3.58 -0.81 -5.44; Cu -5.36 -0.83 3.70; Cu -3.58 -1.61 5.29; Cu 3.58 -1.61 5.29; Cu 3.58 3.98 -3.85; Cu -3.58 3.98 -3.85; Cu -5.36 -0.01 -3.86; Cu 5.37 2.39 -3.04; Cu -5.37 -3.20 -2.29; Cu -5.37 -3.98 -0.01; Cu 0.00 -3.20 -6.25; Cu -5.37 -3.99 2.26; Cu 0.00 1.60 6.91; Cu 0.00 3.99 6.10; Cu 0.00 2.39 -7.06; Cu -1.79 -1.60 -7.06; Cu 1.79 -1.60 -7.06; Cu -5.36 -2.41 -4.67; Cu -1.79 -2.40 6.91; Cu 1.79 -2.40 6.91; Cu -5.36 -3.19 4.53; Cu 0.00 -0.80 7.69; Cu 0.00 -0.02 -7.82; Cu -3.58 -3.20 -6.25; Cu 3.58 -3.20 -6.26; Cu 5.36 2.39 5.29; Cu -3.58 1.60 6.92; Cu 3.58 1.60 6.92; Cu -3.57 3.99 6.10; Cu 3.58 3.99 6.10; Cu -5.36 -0.01 6.10; Cu -3.58 2.39 -7.07; Cu 3.58 2.40 -7.07; Cu 5.36 3.19 -5.44; Cu 5.36 0.79 -6.26; Cu 1.79 3.19 7.69; Cu -1.79 3.19 7.69; Cu -3.58 -0.81 7.69; Cu 3.58 -0.81 7.69; Cu -3.57 -0.02 -7.82; Cu 3.58 -0.02 -7.82; Cu -1.79 0.80 8.50; Cu 1.79 0.80 8.50; Cu -1.79 3.98 -7.82; Cu 1.79 3.98 -7.82; Cu 0.00 -2.38 -8.66; Cu -1.79 1.62 -8.66; Cu 1.79 1.62 -8.66; Cu -5.36 -1.60 -7.07; Cu -5.36 -2.41 6.92; Cu 0.00 -3.20 8.50; Cu -1.79 -1.60 9.31; Cu 1.79 -1.60 9.31; Cu 0.00 2.40 9.31; Cu -3.57 -2.38 -8.66; Cu 3.58 -2.38 -8.66; Cu -1.79 -0.82 -9.55; Cu 1.79 -0.82 -9.55; Cu -3.57 -3.20 8.50; Cu 3.58 -3.20 8.50; Cu 5.36 3.19 7.69; Cu 0.00 3.18 -9.55; Cu 0.00 -0.02 10.07; Cu 5.36 0.80 8.50; Cu 0.00 0.77 -10.09; Cu 3.58 2.40 9.31; Cu -3.57 2.40 9.31; Cu 5.36 3.98 -7.82; Cu 5.37 1.62 -8.66; Cu -3.57 3.18 -9.55; Cu 3.58 3.18 -9.55; Cu -3.57 -0.02 10.07; Cu 3.58 -0.02 10.07; Cu -3.57 0.77 -10.09; Cu 3.58 0.77 -10.09; Cu -1.79 -3.23 -10.09; Cu 1.79 -3.23 -10.09; Cu -5.36 -1.60 9.32; Cu -1.79 3.98 10.06; Cu 1.79 3.98 10.07; Cu -5.36 -0.82 -9.55; Cu 0.00 -2.38 10.91; Cu -1.79 1.62 10.91; Cu 1.79 1.62 10.91; Cu 0.00 -1.68 -11.22; Cu -1.79 2.32 -11.22; Cu 1.79 2.32 -11.22; Cu -3.57 -2.38 10.91; Cu 3.58 -2.38 10.91; Cu -5.36 -3.23 -10.09; Cu -3.57 -1.68 -11.22; Cu 3.58 -1.68 -11.22; Cu -1.79 -0.82 11.79; Cu 1.79 -0.82 11.79; Cu 5.36 3.98 10.07; Cu 0.00 3.18 11.79; Cu 5.36 1.62 10.91; Cu 0.00 0.77 12.33; Cu 5.36 2.32 -11.22; Cu -3.57 3.18 11.79; Cu 3.58 3.18 11.79; Cu -3.57 0.77 12.33; Cu 3.58 0.77 12.33; Cu -1.79 -3.23 12.33; Cu 1.79 -3.23 12.33; Cu -5.36 -0.82 11.79; Cu -5.36 -3.23 12.33"}, "run_times": ["relaxations with the learned potential PET-MAD, which propose the guest's sites, 3 runs (108 to 180 atoms): 151 to 242 s each on 16 vCPUs (AMD EPYC).", "r²SCAN relaxation, 12 runs (108 to 181 atoms): 84 to 239 s each on 8 vCPUs (AMD EPYC).", "r²SCAN single point, with a search for lower electronic states, in the DFT code, 3 runs (108 to 181 atoms): 354 to 777 s each on 16 vCPUs (AMD EPYC).", "r²SCAN single point, with a search for lower electronic states, in the DFT code, 8 runs (108 to 181 atoms): 36 to 91 s each on one H200.", "PBEsol stresses of the perfect crystal, for its lattice, in the DFT code (1 atoms): 4 s on 16 vCPUs (AMD EPYC).", "PBEsol single point, with a search for lower electronic states, in the DFT code, 2 runs (108 atoms): 317 to 319 s each on 8 vCPUs (AMD EPYC).", "RPBE stresses of the perfect crystal, for its lattice, in the DFT code (1 atoms): 5 s on 16 vCPUs (AMD EPYC).", "RPBE single point, with a search for lower electronic states, in the DFT code, 2 runs (108 atoms): 344 to 466 s each on 8 vCPUs (AMD EPYC).", "PBEsol single point, with a search for lower electronic states, in the DFT code (180 atoms): 37 s on one H100.", "PBEsol single point, with a search for lower electronic states, in the DFT code, 3 runs (180 to 181 atoms): 28 to 40 s each on one H200.", "RPBE single point, with a search for lower electronic states, in the DFT code, 2 runs (180 atoms): 29 to 31 s each on one H100.", "r²SCAN relaxation, 2 runs (180 atoms): 14 to 21 s each on one H200.", "r²SCAN relaxation, 3 runs (180 to 181 atoms): 179 to 183 s each on 16 vCPUs (AMD EPYC).", "r²SCAN single point, with a search for lower electronic states, in the DFT code (180 atoms): 94 s on one H100.", "PBEsol single point, with a search for lower electronic states, in the DFT code (180 atoms): 823 s on 16 vCPUs (AMD EPYC).", "RPBE single point, with a search for lower electronic states, in the DFT code, 2 runs (180 to 181 atoms): 39 to 40 s each on one H200.", "RPBE single point, with a search for lower electronic states, in the DFT code (180 atoms): 585 s on 16 vCPUs (AMD EPYC)."]}